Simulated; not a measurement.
{"material": "Pnma NiSi(001) on P2/c InNbO₄(010)", "family": "metals on semiconductors and insulators", "design": {"substrate": "InNbO4", "film": "NiSi", "fit": 1}, "method": "One abrupt interface between two stoichiometric slabs in vacuum, at 0 K, with the film strained to the substrate. Indices are on the axes of each space group's standard setting. Each crystal was relaxed beforehand in r²SCAN+rVV10 in VASP. The learned potential PET-MAD ranked its faces and endings, and with D3 chose the arrangement, and but for magnetic metals and some other magnets set the film's thinning and inner displacements and each slab's far face, which DFT holds as they are. r²SCAN+rVV10 in our DFT code (PAW, 480 eV, dipole correction) relaxed up to 6 Å on each side of the interface, and the same atoms of each slab alone, for up to three pairs of endings. The values are those of the pair with the highest work of separation less the cost of its two cuts, which is the potential's less what the bare slabs gain in DFT. Band edges are those of the unstrained bulk crystals in HSE06, plus any spin–orbit shift from r²SCAN in VASP, lined up by the atoms' potentials in each slab's middle, and followed to the interface along any field there.", "check_against_measurements": {"summary": "The barriers were compared with published measurements on 249 pairs, whatever face was measured and with a pair's two barriers related by its measured gap, and were 0.45 eV off for electrons and 0.53 for holes (root mean square), with the largest misses on wide gaps. Their differences between two substrates under one metal beat predicting none, though for electrons only narrowly without the gaps of over 5 eV, but those between two metals on one substrate didn't: they were 0.44 eV off against 0.38, though 70% of those measured at 0.2 eV or more had the right sign. The works were compared with those of 62 pairs, mostly from liquid drops on ceramics or glass and then raised by 28% (the median by which the solid metals' calculated surface energies exceed their liquids' measured surface tensions), and were 0.76 J/m² too high on average, most of all on nitrides, SiC and diamond, and their differences were worse than predicting none (1.04 against 0.54 J/m²). The dipole is unchecked. Where two metals' barriers were calculated to differ by 0.65 eV or more, the measured difference was typically a third of that, so a ranking of metals is the calculation's, and may not hold in real contacts. The 25 electron barriers that were calculated at 0.6 eV or less, with 1.5 eV or more for holes, were 0.5 eV too low on average. About a fifth of the library was added after this comparison: most of its magnets, ordered alloys and semimetals, every crystal of over 24 atoms, and those with Pr, Nd or a noble gas. Eleven electron barriers with those metals, seven of them Cr's, were then 0.77 eV off, or 0.43 without Cr on BN, which was 2.2 eV too low. Three more were stopped unfinished.", "properties": {"electron barrier": {"bar": "missed, with an error in a change of substrate of 0.63 eV, against a bar of 0.40 and 1.31 for predicting no change", "least_change_taken_as_resolved": "0.65 eV"}, "hole barrier": {"bar": "missed, with an error in a change of substrate of 0.80 eV, against a bar of 0.40 and 1.71 for predicting no change", "least_change_taken_as_resolved": "0.8 eV"}}, "failed": {"a barrier's change between two metals on one substrate": "an error of 0.44 eV, against a bar of 0.40 and 0.38 for predicting no change", "work of separation": "an error in a change of 1.04 J/m², against a bar of 0.45 and 0.54 for predicting no change"}}, "known_limit": "Against measurements of liquid metals on crystals with a gap, this method's works of separation did worse than predicting no change. They are those of ideal, clean faces, and can be many times the measured ones, above all on diamond, SiC and nitrides.", "warnings": ["Nothing tests how far the two crystals would react in time, or whether this interface could be grown. Other faces, endings or oxygen contents can give very different values."], "caution": "Some of these results are doubtful; see the notes after them.", "substrate": {"formula": "InNbO4", "space_group": "P2/c", "lattice_lengths_A": [4.849, 5.783, 5.146], "face": "(010)", "cells_in_the_ending": 1, "outer_planes_before_relaxing": "O₂, In at 0.4 Å, Nb at 1.2 Å, O₂ at 1.6 Å", "on_the_relaxed_bare_face": "each element's outermost atom lies at a depth of 0.0 Å for O, 0.6 Å for In and 1.1 Å for Nb", "hse06_gap_eV": 4.87, "r2scan_rvv10_gap_without_spin_orbit_coupling_eV": 3.82, "spin_orbit_coupling_included": true, "bare_ionisation_energy_eV": 8.0, "bare_electron_affinity_eV": 3.14}, "film": {"formula": "NiSi", "space_group": "Pnma", "lattice_lengths_A": [5.109, 3.329, 5.567], "face": "(001)", "cells_in_the_ending": 1, "outer_planes_before_relaxing": "Si, Ni at 0.6 Å, Ni at 1.3 Å, Si at 1.9 Å", "on_the_relaxed_bare_face": "each element's outermost atom lies at a depth of 0.0 Å for Si and 1.0 Å for Ni", "note": "The lattice lengths are the unstrained crystal's, and the bare levels the strained film's.", "bare_work_function_eV": 4.77}, "fit": "3 cells of NiSi(001) on 2 of InNbO₄(010), with [100] along [001], in 49.9 Å² and 156 atoms; the film is strained by +0.9% and −3.1% in the plane and +1.7% along its normal", "values": {"electron_barrier_eV": 0.35, "hole_barrier_eV": 4.52, "work_of_separation_J_per_m2": 2.27, "shortest_distance_across_A": 1.69, "interface_dipole_eV": 1.28}, "standard_errors": {"electron_barrier_eV": 0.2, "hole_barrier_eV": 0.2, "interface_dipole_eV": 0.2}, "definitions": {"electron_barrier_eV": "The substrate's conduction edge less the Fermi level.", "hole_barrier_eV": "The Fermi level less the substrate's valence edge.", "work_of_separation_J_per_m2": "The energy to part the interface into two relaxed slabs, with the film still strained.", "shortest_distance_across_A": "The shortest distance between an atom of the substrate and one of the film.", "interface_dipole_eV": "How far joining raises the film's levels against the substrate's, from where a common vacuum level puts them.", "standard_errors": "Rough allowances for tied endings, a field in a slab, charge in r²SCAN's bands or a semimetal's gap on the k-mesh. They aren't statistical, and leave out the method's own error."}, "search": ["the learned potential PET-MAD, with D3's dispersion, relaxed 32 placings, and has a work of separation of 2.35 J/m² for this one", "InNbO₄ ends, before relaxing and in one cell of its face, in O₂, In at 0.4 Å, Nb at 1.2 Å, O₂ at 1.6 Å", "NiSi ends, before relaxing and in one cell of its face, in Si, Ni at 0.6 Å, Ni at 1.3 Å, Si at 1.9 Å"], "other_endings": [], "bonding": "shortest distance across 1.69 Å (Si–O, the film's atom first); contacts within 1.17 times their covalent radii and 0.7 Å of both atoms' shortest: Si–O 8.0 per nm² at 1.69–1.76 Å, Ni–In 4.0 per nm² at 2.51–2.67 Å", "structure": {"cell_A": [[0.092, 5.145, 0.0], [-9.698, 0.0, 0.0], [0.0, 0.0, 50.4]], "symbols": "O O In Nb O O O O Nb In O O O O In Nb O O O O Nb In O O O O In Nb O O O O Nb In O O O O In Nb O O O O Nb In O O O O In Nb O O O O Nb In O O O O In Nb O O O O Nb In O O O O In Nb O O O O Nb In O O O O In Nb O O O O Nb In O O Si Ni Ni Si Si Ni Ni Si Si Ni Ni Si Si Ni Ni Si Si Ni Ni Si Si Ni Ni Si Si Ni Ni Si Si Ni Ni Si Si Ni Ni Si Si Ni Ni Si Si Ni Ni Si Si Ni Ni Si Si Ni Ni Si Si Ni Ni Si Si Ni Ni Si", "substrate_atoms": 96, "positions_from_the_learned_potential_A": [[-3.55, 2.28, 6.98], [-1.26, 0.3, 6.98], [0.06, 3.87, 7.57], [-2.41, 1.29, 8.08], [-3.4, 4.9, 8.64], [-1.32, 2.83, 8.64], [-1.36, 0.29, 9.78], [-3.44, 2.29, 9.78], [-2.35, 3.86, 10.27], [-9.68, 1.29, 11.02], [-1.11, 3.07, 11.42], [-3.6, 4.65, 11.42], [-3.64, 2.07, 12.76], [-1.16, 0.51, 12.76], [0.07, 3.86, 13.14], [-2.4, 1.29, 13.94], [-3.38, 4.83, 14.39], [-1.33, 2.89, 14.39], [-1.37, 0.31, 15.56], [-3.43, 2.26, 15.56], [-2.36, 3.86, 16.01], [0.02, 1.29, 16.81], [-1.11, 3.08, 17.19], [-3.6, 4.64, 17.19], [-3.64, 2.07, 18.55], [-1.16, 0.51, 18.55], [0.07, 3.86, 18.92], [-2.4, 1.29, 19.73], [-3.38, 4.83, 20.17], [-1.33, 2.89, 20.17], [-1.37, 0.31, 21.35], [-3.43, 2.26, 21.35], [-2.36, 3.86, 21.79], [0.02, 1.29, 22.6], [-1.11, 3.08, 22.97], [-3.6, 4.64, 22.97], [-3.64, 2.06, 24.38], [-1.16, 0.51, 24.37], [0.06, 3.86, 24.63], [-2.39, 1.28, 25.55], [-3.4, 4.8, 25.91], [-1.28, 2.9, 26.0], [-1.37, 0.35, 27.15], [-3.41, 2.2, 27.26], [-2.38, 3.88, 27.41], [-0.05, 1.38, 28.62], [-1.28, 3.42, 28.96], [-3.61, 4.61, 28.69], [-8.4, 2.28, 6.98], [-6.11, 0.3, 6.98], [-4.78, 3.87, 7.57], [-7.26, 1.29, 8.08], [-8.25, 4.9, 8.64], [-6.17, 2.83, 8.64], [-6.21, 0.29, 9.78], [-8.29, 2.29, 9.78], [-7.2, 3.86, 10.27], [-4.83, 1.29, 11.02], [-5.96, 3.07, 11.42], [-8.45, 4.65, 11.42], [-8.49, 2.07, 12.76], [-6.01, 0.51, 12.76], [-4.78, 3.86, 13.14], [-7.25, 1.29, 13.94], [-8.23, 4.83, 14.39], [-6.18, 2.89, 14.39], [-6.22, 0.31, 15.56], [-8.28, 2.26, 15.56], [-7.2, 3.86, 16.01], [-4.83, 1.29, 16.81], [-5.96, 3.08, 17.19], [-8.45, 4.64, 17.19], [-8.49, 2.07, 18.55], [-6.01, 0.51, 18.55], [-4.78, 3.86, 18.92], [-7.25, 1.29, 19.73], [-8.23, 4.83, 20.17], [-6.18, 2.89, 20.17], [-6.22, 0.31, 21.35], [-8.28, 2.26, 21.35], [-7.2, 3.86, 21.79], [-4.83, 1.29, 22.6], [-5.96, 3.08, 22.97], [-8.45, 4.64, 22.97], [-8.52, 2.06, 24.38], [-6.03, 0.49, 24.31], [-4.77, 3.86, 24.61], [-7.23, 1.26, 25.51], [-8.25, 4.78, 25.97], [-6.12, 2.86, 25.91], [-6.19, 0.36, 27.06], [-8.22, 2.21, 27.23], [-7.15, 3.83, 27.38], [-5.0, 1.35, 28.56], [-5.7, 3.37, 28.68], [-8.08, 4.41, 28.92], [-7.9, 1.82, 43.42], [-6.26, 3.33, 42.89], [-6.3, 0.81, 42.22], [-7.86, 4.37, 41.68], [-6.28, 2.49, 40.74], [-7.93, 0.89, 40.11], [-7.88, 3.48, 39.46], [-6.23, 5.08, 38.81], [-7.91, 1.79, 37.94], [-6.26, 3.4, 37.31], [-6.3, 0.83, 36.62], [-7.86, 4.37, 35.99], [-6.29, 2.5, 35.14], [-7.9, 0.89, 34.42], [-7.83, 3.44, 33.8], [-6.2, 5.08, 33.13], [-7.81, 1.74, 32.07], [-6.18, 3.37, 31.67], [-5.99, 0.68, 30.92], [-7.84, 4.59, 30.56], [-1.43, 1.82, 43.42], [-9.49, 3.33, 42.89], [-9.54, 0.81, 42.22], [-1.39, 4.37, 41.68], [-9.51, 2.49, 40.74], [-1.46, 0.89, 40.11], [-1.41, 3.48, 39.46], [-9.46, 5.08, 38.81], [-1.44, 1.79, 37.94], [-9.49, 3.4, 37.31], [-9.54, 0.83, 36.62], [-1.39, 4.37, 35.99], [-9.48, 2.5, 35.08], [-1.47, 0.92, 34.48], [-1.43, 3.48, 33.83], [-9.47, 5.09, 33.18], [-1.55, 1.94, 32.22], [-9.39, 3.37, 31.78], [-0.05, 0.74, 31.04], [-1.4, 4.1, 30.52], [-4.66, 1.82, 43.42], [-3.03, 3.33, 42.89], [-3.07, 0.81, 42.22], [-4.63, 4.37, 41.68], [-3.04, 2.49, 40.74], [-4.69, 0.89, 40.11], [-4.65, 3.48, 39.46], [-3.0, 5.08, 38.81], [-4.67, 1.79, 37.94], [-3.03, 3.4, 37.31], [-3.07, 0.83, 36.62], [-4.63, 4.37, 35.99], [-3.06, 2.51, 35.12], [-4.71, 0.9, 34.51], [-4.69, 3.46, 33.85], [-3.03, 5.04, 33.21], [-4.64, 1.77, 32.34], [-3.29, 3.42, 31.62], [-3.05, 0.73, 31.1], [-4.74, 4.13, 29.92]], "relaxed_positions_A": [[-3.55, 2.28, 6.98], [-1.26, 0.3, 6.98], [0.06, 3.87, 7.57], [-2.41, 1.29, 8.08], [-3.4, 4.9, 8.64], [-1.32, 2.83, 8.64], [-1.36, 0.29, 9.78], [-3.44, 2.29, 9.78], [-2.35, 3.86, 10.27], [-9.68, 1.29, 11.02], [-1.11, 3.07, 11.42], [-3.6, 4.65, 11.42], [-3.64, 2.07, 12.76], [-1.16, 0.51, 12.76], [0.07, 3.86, 13.14], [-2.4, 1.29, 13.94], [-3.38, 4.83, 14.39], [-1.33, 2.89, 14.39], [-1.37, 0.31, 15.56], [-3.43, 2.26, 15.56], [-2.36, 3.86, 16.01], [0.02, 1.29, 16.81], [-1.11, 3.08, 17.19], [-3.6, 4.64, 17.19], [-3.64, 2.07, 18.55], [-1.16, 0.51, 18.55], [0.07, 3.86, 18.92], [-2.4, 1.29, 19.73], [-3.38, 4.83, 20.17], [-1.33, 2.89, 20.17], [-1.37, 0.31, 21.35], [-3.43, 2.26, 21.35], [-2.36, 3.86, 21.79], [0.02, 1.29, 22.6], [-1.11, 3.08, 22.97], [-3.6, 4.64, 22.97], [-3.63, 2.06, 24.35], [-1.16, 0.52, 24.35], [0.05, 3.86, 24.68], [-2.4, 1.29, 25.57], [-3.4, 4.82, 25.91], [-1.28, 2.9, 26.0], [-1.37, 0.36, 27.14], [-3.41, 2.2, 27.22], [-2.36, 3.89, 27.45], [-0.01, 1.39, 28.65], [-1.27, 3.45, 28.98], [-3.62, 4.57, 28.7], [-8.4, 2.28, 6.98], [-6.11, 0.3, 6.98], [-4.78, 3.87, 7.57], [-7.26, 1.29, 8.08], [-8.25, 4.9, 8.64], [-6.17, 2.83, 8.64], [-6.21, 0.29, 9.78], [-8.29, 2.29, 9.78], [-7.2, 3.86, 10.27], [-4.83, 1.29, 11.02], [-5.96, 3.07, 11.42], [-8.45, 4.65, 11.42], [-8.49, 2.07, 12.76], [-6.01, 0.51, 12.76], [-4.78, 3.86, 13.14], [-7.25, 1.29, 13.94], [-8.23, 4.83, 14.39], [-6.18, 2.89, 14.39], [-6.22, 0.31, 15.56], [-8.28, 2.26, 15.56], [-7.2, 3.86, 16.01], [-4.83, 1.29, 16.81], [-5.96, 3.08, 17.19], [-8.45, 4.64, 17.19], [-8.49, 2.07, 18.55], [-6.01, 0.51, 18.55], [-4.78, 3.86, 18.92], [-7.25, 1.29, 19.73], [-8.23, 4.83, 20.17], [-6.18, 2.89, 20.17], [-6.22, 0.31, 21.35], [-8.28, 2.26, 21.35], [-7.2, 3.86, 21.79], [-4.83, 1.29, 22.6], [-5.96, 3.08, 22.97], [-8.45, 4.64, 22.97], [-8.51, 2.07, 24.35], [-6.03, 0.49, 24.3], [-4.77, 3.86, 24.65], [-7.25, 1.27, 25.51], [-8.25, 4.79, 25.97], [-6.12, 2.85, 25.91], [-6.2, 0.35, 27.06], [-8.22, 2.2, 27.17], [-7.14, 3.83, 27.4], [-4.99, 1.34, 28.57], [-5.7, 3.36, 28.67], [-8.1, 4.31, 28.94], [-7.88, 1.8, 43.46], [-6.24, 3.32, 42.93], [-6.29, 0.79, 42.26], [-7.84, 4.35, 41.72], [-6.26, 2.48, 40.78], [-7.91, 0.87, 40.15], [-7.86, 3.46, 39.5], [-6.21, 5.07, 38.85], [-7.89, 1.78, 37.99], [-6.24, 3.39, 37.35], [-6.29, 0.82, 36.67], [-7.84, 4.35, 36.03], [-6.28, 2.49, 35.17], [-7.89, 0.87, 34.45], [-7.8, 3.43, 33.82], [-6.18, 5.06, 33.15], [-7.82, 1.77, 32.06], [-6.13, 3.36, 31.68], [-6.03, 0.67, 30.94], [-7.84, 4.54, 30.59], [-1.42, 1.8, 43.46], [-9.48, 3.32, 42.93], [-9.52, 0.79, 42.26], [-1.38, 4.35, 41.72], [-9.49, 2.48, 40.78], [-1.44, 0.87, 40.15], [-1.4, 3.46, 39.5], [-9.45, 5.07, 38.85], [-1.42, 1.78, 37.99], [-9.47, 3.39, 37.35], [-9.52, 0.82, 36.67], [-1.38, 4.35, 36.03], [-9.45, 2.5, 35.12], [-1.44, 0.9, 34.51], [-1.4, 3.47, 33.88], [-9.45, 5.08, 33.21], [-1.53, 1.96, 32.22], [-9.4, 3.37, 31.81], [-0.03, 0.72, 31.08], [-1.41, 4.09, 30.56], [-4.65, 1.8, 43.46], [-3.01, 3.32, 42.93], [-3.05, 0.79, 42.26], [-4.61, 4.35, 41.72], [-3.03, 2.48, 40.78], [-4.68, 0.87, 40.15], [-4.63, 3.46, 39.5], [-2.98, 5.07, 38.85], [-4.66, 1.78, 37.99], [-3.01, 3.39, 37.35], [-3.06, 0.82, 36.67], [-4.61, 4.35, 36.03], [-3.03, 2.5, 35.15], [-4.69, 0.89, 34.55], [-4.67, 3.45, 33.88], [-3.01, 5.02, 33.23], [-4.63, 1.73, 32.36], [-3.31, 3.4, 31.61], [-3.02, 0.72, 31.13], [-4.76, 4.13, 29.94]], "largest_force_eV_per_A": 0.045}, "notes_on_the_results": {"warnings": ["The Fermi level has reached r²SCAN's own conduction band, whose carriers hold it back, so the barriers are less sure. The edges are read just behind the relaxed atoms.", "The crystals have begun to react or mix, and the values include that. These atoms have lost at least half of their shortest bonds to their own crystal, and are bonded to the other: 1 O of InNbO₄ (from In to Si)."]}, "run_times": ["structure search with the learned potential PET-MAD and D3 (156 atoms): 299 s on 16 vCPUs (AMD EPYC).", "r²SCAN+rVV10 potentials and edges of a bulk crystal in our DFT code (12 atoms): 7 s on 16 vCPUs (AMD EPYC).", "HSE06 band edges of a bulk crystal in our DFT code (12 atoms): 10 s on 16 vCPUs (AMD EPYC).", "r²SCAN+rVV10 relaxation of a slab in our DFT code, 3 runs (60 to 156 atoms): 57 to 457 s each on 16 vCPUs (AMD EPYC, Intel Xeon).", "r²SCAN+rVV10 single point of a slab in our DFT code, 3 runs (60 to 156 atoms): 49 to 323 s each on 16 vCPUs (AMD EPYC)."]}